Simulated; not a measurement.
{"series": "Local modes of O_i–O_i in β-Si₃N₄, by charge", "what_changes": "the charge", "about": "These values are gathered from the members' own records, and the series may have further members that aren't given here. A pair of members is compared in the methods that have both. The methods disagree on it if two put it in opposite orders, each by more than any stated margin, and it's otherwise too close to tell if one is within that margin. Signs are counted likewise. A percentage is null where the mean size is within the margin. Agreement between methods doesn't show that they're right.", "quantities": [{"quantity": "the harmonic wavenumber of the highest local vibrational mode of the defect's light atoms and their neighbours, in cm⁻¹", "methods_and_checks": ["Plane-wave PAW DFT in VASP, by finite displacements, in cells of 64 to 224 sites. Each method relaxes the defect itself, on one fixed lattice. A mode counts as local only outside the host's phonon bands, so a defect with none may still vibrate faster than one whose mode lies in a gap between them. Another method's value is for the mode that is highest in r²SCAN, though it may not be that method's own highest. It's r²SCAN's value times their ratio, which may be from a smaller cell or fewer k-points. A small v is a vacancy. For modes of heavier atoms, r²SCAN passed a check against 45 measured lines in semiconductors, with none in an oxide. It found no mode for one. Its harmonic values of the rest were 2.0% off on average and 9% at worst, and its changes between defects in one host were 8% off, with the right sign in 269 of the 270 that were over 3%. HSE06 was about 2% off, and PBEsol and RPBE 3 to 4% too low."], "members": [{"member": "-2", "note": "In r²SCAN it lies 4% above the host's phonon bands, but so near them that the longest longitudinal optical waves, which the cell lacks, may reach it. The light atom with the largest share is N (54%), which is nearest to N at 1.45 Å and Si at 1.66 Å. The defect has another mode, which lies higher and above the bands, but has no value here.", "r²SCAN": 1161.0, "HSE06": 1212.0, "PBEsol": 1161.0, "RPBE": 1143.0}, {"member": "-1", "note": "In r²SCAN it lies 11% above the host's phonon bands. The light atom with the largest share is N (56%), which is nearest to N at 1.37 Å and Si at 1.71 Å.", "r²SCAN": 1240.0, "HSE06": 1289.0, "PBEsol": 1247.0, "RPBE": 1224.0}, {"member": "0", "note": "In r²SCAN it lies 42% above the host's phonon bands. The light atom with the largest share is N (54%), which is nearest to N at 1.24 Å and Si at 1.72 Å.", "r²SCAN": 1596.0, "HSE06": 1695.0, "PBEsol": 1561.0, "RPBE": 1539.0}], "agreement": {"margin": 10.0, "all methods": {"on_each_member's_sign": {"agree": 3, "disagree": 0}, "on_each_pair's_order": {"agree": 3, "disagree": 0}}, "HSE06 against r²SCAN": {"on_each_member's_sign": {"agree": 3, "disagree": 0}, "on_each_pair's_order": {"agree": 3, "disagree": 0}, "mean_difference": 66.3, "mean_absolute_difference_as_percent_of_the_mean_size": 5.0, "mean_absolute_difference_in_changes_between_members_as_percent_of_their_mean_size": 11.5}, "PBEsol against r²SCAN": {"on_each_member's_sign": {"agree": 3, "disagree": 0}, "on_each_pair's_order": {"agree": 3, "disagree": 0}, "mean_difference": -9.33, "mean_absolute_difference_as_percent_of_the_mean_size": 1.1, "mean_absolute_difference_in_changes_between_members_as_percent_of_their_mean_size": 9.7}, "RPBE against r²SCAN": {"on_each_member's_sign": {"agree": 3, "disagree": 0}, "on_each_pair's_order": {"agree": 3, "disagree": 0}, "mean_difference": -30.3, "mean_absolute_difference_as_percent_of_the_mean_size": 2.3, "mean_absolute_difference_in_changes_between_members_as_percent_of_their_mean_size": 9.4}}}]}